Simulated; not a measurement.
{"formula": "CaMn8S16", "space_group": "P-3m1", "property": "plasma frequency and Fermi velocity", "method": {"name": "r²SCAN+rVV10", "program": "The DFT code and BoltzTraP2 26.3.1", "known_error": "In our tests on 28 metals, its plasma frequencies missed the measured ones by 13% in the median and were mostly too high, most of all in the magnets Fe and FeSn, at 1.7 and 2.6 times the measured."}, "notes": ["BoltzTraP2 interpolated the bands from 161 irreducible k-points. The sums over the Fermi surface are at 300 K, without spin–orbit coupling. The plasma frequency is Drude's, unscreened. All electrons are taken to have one mean free path λ, which isn't calculated. Correlations that make electrons heavier are left out.", "These are the figures of the magnetic order that is given, and can change much with that order.", "The remaining notes are on the crystal's structure and ground state.", "Without a U, r²SCAN+rVV10 can turn an insulating sulfide or selenide with moments into a metal, as r²SCAN did GaV₄S₈ in our tests, though most such metals had no gap in HSE06 either.", "r²SCAN+rVV10 can give a metal moments that are too large, or that the real one lacks, and can choose the wrong order."], "caution": "The crystal's structure or ground state is in some doubt; see the notes after the results.", "structure": {"cell": {"a": 6.796, "c": 12.05}, "sites": [["Ca", "1a", 0, 0, 0], ["Mn", "2c", 0, 0, 0.2785], ["Mn", "6i", 0.4977, 0.5023, 0.2754], ["S", "2d", "1/3", "2/3", 0.1643], ["S", "2d", "1/3", "2/3", 0.6183], ["S", "6i", 0.1669, 0.8331, 0.3846], ["S", "6i", 0.167, 0.833, 0.8353]], "relaxed_in": "r²SCAN+rVV10", "starting_structure": "a guess, made by putting other elements into another crystal's structure, and relaxing or resizing it with learned potentials"}, "values": {"plasma_frequency_eV": 1.78, "rms_fermi_velocity_1e5_m_per_s": 3.08, "resistivity_times_mean_free_path_1e-16_ohm_m2": 51.8, "lowest_plasma_frequency_eV": 0.85, "highest_plasma_frequency_eV": 2.09, "resistivity_times_mean_free_path_along_best_axis_1e-16_ohm_m2": 38.1, "resistivity_times_mean_free_path_along_worst_axis_1e-16_ohm_m2": 183, "spin_polarisation_of_current_percent": 100}, "ground_state": {"method": "r²SCAN+rVV10", "program": "dft", "energy_above_hull_meV_per_atom": 34, "magnetic_order": "ferromagnetic", "kind_of_order_is_decided_in_this_method": false}, "notes_on_the_results": {"notes": ["The plasma frequency is 2.09 eV in the ab plane and 0.85 along c, with a root mean square of 1.78.", "The resistivity times λ is 38.1 × 10⁻¹⁶ Ω m² in the ab plane and 183 along c, with a harmonic mean of 51.8.", "The mean plasma frequency is 1.78 eV for the majority spin and 0.01 eV for the minority spin, which add in squares. In these sums the two spins have 0.25 and 0.00 states per eV and atom. With one relaxation time, the current's spin polarisation is 100%, in favour of the majority spin.", "The remaining notes are on the crystal's structure and ground state.", "The magnetic order is undecided, since the lowest states are too close to rank with confidence."]}, "run_times": {"this_property": ["r²SCAN+rVV10 single point with band energies, 7 runs (25 atoms, 256 k-points, spin-polarised): from 38 s (bands at 28 k-points) to 96 s (bands at 161 k-points) on 16 vCPUs (AMD EPYC), summing to 8.8 min.", "BoltzTraP2, band interpolation and Boltzmann transport, 3 runs (25 atoms): from 3 s (19 bands, 161 irreducible k-points) to 4 s (19 bands, 69 irreducible k-points) on 4 vCPUs (AMD EPYC), summing to 11 s.", "Together these used 2.4 vCPU-hours."]}}